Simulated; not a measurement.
{"material": "Pnma Ni₂Ge(101) on P2₁/c La₂Si₂O₇(001)", "family": "metals on semiconductors and insulators", "design": {"substrate": "La2Si2O7", "film": "Ni2Ge", "fit": 1}, "method": "One abrupt interface between two stoichiometric slabs in vacuum, at 0 K, with the film strained to the substrate. Indices are on the axes of each space group's standard setting. Each crystal was relaxed beforehand in r²SCAN+rVV10 in VASP. The learned potential PET-MAD ranked its faces and endings, and with D3 chose the arrangement, and but for magnetic metals and some other magnets set the film's thinning and inner displacements and each slab's far face, which DFT holds as they are. r²SCAN+rVV10 in our DFT code (PAW, 480 eV, dipole correction) relaxed up to 6 Å on each side of the interface, and the same atoms of each slab alone, for up to three pairs of endings. The values are those of the pair with the highest work of separation less the cost of its two cuts, which is the potential's less what the bare slabs gain in DFT. Band edges are those of the unstrained bulk crystals in HSE06, plus any spin–orbit shift from r²SCAN in VASP, lined up by the atoms' potentials in each slab's middle, and followed to the interface along any field there.", "check_against_measurements": {"summary": "The barriers were compared with published measurements on 249 pairs, whatever face was measured and with a pair's two barriers related by its measured gap, and were 0.45 eV off for electrons and 0.53 for holes (root mean square), with the largest misses on wide gaps. Their differences between two substrates under one metal beat predicting none, though for electrons only narrowly without the gaps of over 5 eV, but those between two metals on one substrate didn't: they were 0.44 eV off against 0.38, though 70% of those measured at 0.2 eV or more had the right sign. The works were compared with those of 62 pairs, mostly from liquid drops on ceramics or glass and then raised by 28% (the median by which the solid metals' calculated surface energies exceed their liquids' measured surface tensions), and were 0.76 J/m² too high on average, most of all on nitrides, SiC and diamond, and their differences were worse than predicting none (1.04 against 0.54 J/m²). The dipole is unchecked. Where two metals' barriers were calculated to differ by 0.65 eV or more, the measured difference was typically a third of that, so a ranking of metals is the calculation's, and may not hold in real contacts. The 25 electron barriers that were calculated at 0.6 eV or less, with 1.5 eV or more for holes, were 0.5 eV too low on average. About a fifth of the library was added after this comparison: most of its magnets, ordered alloys and semimetals, every crystal of over 24 atoms, and those with Pr, Nd or a noble gas. Eleven electron barriers with those metals, seven of them Cr's, were then 0.77 eV off, or 0.43 without Cr on BN, which was 2.2 eV too low. Three more were stopped unfinished.", "properties": {"electron barrier": {"bar": "missed, with an error in a change of substrate of 0.63 eV, against a bar of 0.40 and 1.31 for predicting no change", "least_change_taken_as_resolved": "0.65 eV"}, "hole barrier": {"bar": "missed, with an error in a change of substrate of 0.80 eV, against a bar of 0.40 and 1.71 for predicting no change", "least_change_taken_as_resolved": "0.8 eV"}}, "failed": {"a barrier's change between two metals on one substrate": "an error of 0.44 eV, against a bar of 0.40 and 0.38 for predicting no change", "work of separation": "an error in a change of 1.04 J/m², against a bar of 0.45 and 0.54 for predicting no change"}}, "known_limit": "Against measurements of liquid metals on crystals with a gap, this method's works of separation did worse than predicting no change. They are those of ideal, clean faces, and can be many times the measured ones, above all on diamond, SiC and nitrides.", "warnings": ["Only those faces of La₂Si₂O₇ that have small cells were tried, so it may have one of lower energy.", "Nothing tests how far the two crystals would react in time, or whether this interface could be grown. Other faces, endings or oxygen contents can give very different values."], "caution": "Some of these results are doubtful; see the notes after them.", "substrate": {"formula": "La2Si2O7", "space_group": "P2_1/c", "lattice_lengths_A": [5.424, 8.746, 14.177], "face": "(001)", "cells_in_the_ending": 1, "outer_planes_before_relaxing": "LaO₂, SiO at 0.9 Å, LaO₂ at 2.1 Å, O₂ at 2.4 Å", "on_the_relaxed_bare_face": "each element's outermost atom lies at a depth of 0.0 Å for O, 0.7 Å for La and 0.7 Å for Si", "hse06_gap_eV": 6.95, "r2scan_rvv10_gap_without_spin_orbit_coupling_eV": 5.57, "spin_orbit_coupling_included": true, "bare_ionisation_energy_eV": 7.97, "bare_electron_affinity_eV": 1.02}, "film": {"formula": "Ni2Ge", "space_group": "Pnma", "lattice_lengths_A": [5.055, 3.787, 7.165], "face": "(101)", "cells_in_the_ending": 1, "outer_planes_before_relaxing": "NiGe, Ni₂Ge at 0.8 Å, Ni at 1.2 Å, NiGe at 2.3 Å", "on_the_relaxed_bare_face": "each element's outermost atom lies at a depth of 0.0 Å for Ge and 0.4 Å for Ni", "note": "The lattice lengths are the unstrained crystal's, and the bare levels the strained film's.", "bare_work_function_eV": 4.91}, "fit": "3 cells of Ni₂Ge(101) on 2 of La₂Si₂O₇(001), with [10-1] along [010], in 94.9 Å² and 240 atoms; the film is strained by −0.3% and −4.5% in the plane and +3.9% along its normal", "values": {"electron_barrier_eV": 3.03, "hole_barrier_eV": 3.92, "work_of_separation_J_per_m2": 0.93, "shortest_distance_across_A": 1.95, "interface_dipole_eV": 0.86}, "standard_errors": {}, "definitions": {"electron_barrier_eV": "The substrate's conduction edge less the Fermi level.", "hole_barrier_eV": "The Fermi level less the substrate's valence edge.", "work_of_separation_J_per_m2": "The energy to part the interface into two relaxed slabs, with the film still strained.", "shortest_distance_across_A": "The shortest distance between an atom of the substrate and one of the film.", "interface_dipole_eV": "How far joining raises the film's levels against the substrate's, from where a common vacuum level puts them."}, "search": ["the learned potential PET-MAD, with D3's dispersion, relaxed 64 placings of 4 pairs of endings, and has a work of separation of 1.06 J/m² for this one", "La₂Si₂O₇ ends, before relaxing and in one cell of its face, in LaO₂, SiO at 0.9 Å, LaO₂ at 2.1 Å, O₂ at 2.4 Å", "Ni₂Ge ends, before relaxing and in one cell of its face, in NiGe, Ni₂Ge at 0.8 Å, Ni at 1.2 Å, NiGe at 2.3 Å"], "other_endings": ["in the same DFT with Ni₂Ge ending in NiGe, Ni₂ at 0.5 Å, NiGe at 1.1 Å, NiGe at 2.1 Å, which ranks 0.04 J/m² behind: electron barrier 3.29 eV, hole barrier 3.65 eV, dipole +0.52 eV and work of separation 1.12 J/m², with a bare work function of 4.83 eV for Ni₂Ge and Ni–O nearest across (its joined cell's furthest atom, of O, moved 0.94 Å; less sure, for a rearranged bare slab)", "in the same DFT with La₂Si₂O₇ ending in LaO, O at 0.4 Å, SiO at 1.2 Å, LaO₂ at 2.4 Å, which ranks 0.06 J/m² behind: electron barrier 3.87 eV, hole barrier 3.08 eV, dipole +1.48 eV and work of separation 0.97 J/m², with a bare ionisation energy of 6.51 eV for La₂Si₂O₇ and Ni–O nearest across (its joined cell's furthest atom, of La, moved 1.14 Å)"], "bonding": "shortest distance across 1.95 Å (Ni–O, the film's atom first); contacts within 1.17 times their covalent radii and 0.7 Å of both atoms' shortest: Ni–O 4.2 per nm² at 1.95–1.99 Å, Ni–La 3.2 per nm² at 2.96–3.39 Å, Ge–La 4.2 per nm² at 3.02–3.63 Å", "structure": {"cell_A": [[0.0, 8.746, 0.0], [-10.849, 0.0, 0.0], [0.0, 0.0, 46.08]], "symbols": "O O La Si O O La O O O Si Si O O O La O O Si La O O O O La Si O O La O O O Si Si O O O La O O Si La O O O O La Si O O La O O O Si Si O O O La O O Si La O O O O La Si O O La O O O Si Si O O O La O O Si La O O O O La Si O O La O O O Si Si O O O La O O Si La O O O O La Si O O La O O O Si Si O O O La O O Si La O O Ge Ni Ni Ni Ge Ni Ni Ge Ni Ni Ni Ge Ge Ni Ni Ni Ge Ni Ni Ge Ni Ni Ni Ge Ge Ni Ni Ni Ge Ni Ni Ge Ni Ni Ni Ge Ge Ni Ni Ni Ge Ni Ni Ge Ni Ni Ni Ge Ge Ni Ni Ni Ge Ni Ni Ge Ni Ni Ni Ge Ge Ni Ni Ni Ge Ni Ni Ge Ni Ni Ni Ge Ge Ni Ni Ni Ge Ni Ni Ge Ni Ni Ni Ge Ge Ni Ni Ni Ge Ni Ni Ge Ni Ni Ni Ge Ge Ni Ni Ni Ge Ni Ni Ge Ni Ni Ni Ge", "substrate_atoms": 132, "positions_from_the_learned_potential_A": [[-4.88, 3.92, 7.22], [-1.93, 3.25, 6.6], [-3.74, 2.15, 7.13], [-1.02, 4.22, 7.54], [-1.37, 5.78, 7.57], [-4.18, 6.98, 8.74], [-1.11, 7.54, 8.83], [-5.33, 1.23, 8.81], [-1.27, 3.62, 9.08], [-2.48, 1.24, 9.04], [-1.14, 2.06, 9.51], [-3.95, 6.64, 10.29], [-2.57, 7.35, 10.79], [-4.01, 5.08, 10.76], [-5.2, 7.45, 11.01], [-3.96, 0.93, 11.06], [-0.9, 1.91, 11.09], [-3.46, 2.87, 12.19], [-3.85, 4.43, 12.25], [-1.22, 7.08, 12.94], [-2.62, 5.11, 13.06], [-5.21, 4.67, 13.13], [-2.7, 0.29, 13.23], [-5.29, 0.74, 13.29], [-1.26, 2.7, 13.42], [-4.05, 0.06, 14.11], [-4.44, 7.25, 14.17], [-1.64, 6.43, 15.23], [-3.93, 5.32, 15.29], [-2.65, 3.1, 15.43], [-3.88, 0.69, 15.6], [-5.24, 3.02, 15.68], [-3.88, 2.23, 16.11], [-1.36, 6.52, 16.82], [-5.42, 5.73, 17.24], [-1.35, 8.06, 17.32], [-2.58, 5.65, 17.5], [-1.31, 3.43, 17.63], [-3.59, 2.32, 17.69], [-0.79, 1.5, 18.75], [-1.18, 8.68, 18.82], [-3.98, 6.04, 19.5], [-5.38, 8.01, 19.63], [-2.54, 8.45, 19.7], [-0.03, 4.08, 19.79], [-2.62, 3.64, 19.86], [-4.01, 1.67, 19.99], [-1.39, 4.34, 20.67], [-1.77, 5.9, 20.7], [-4.37, 6.52, 21.87], [-1.27, 7.92, 21.79], [-5.44, 1.24, 21.92], [-1.25, 3.77, 22.19], [-2.65, 1.47, 22.21], [-1.26, 2.21, 22.69], [-4.03, 6.71, 23.42], [-2.73, 7.64, 23.72], [-3.63, 5.39, 24.3], [-5.29, 7.55, 24.01], [-4.11, 1.13, 24.21], [-0.98, 2.01, 24.24], [-4.33, 3.07, 25.2], [-4.17, 4.57, 25.67], [-1.36, 6.15, 25.36], [-2.88, 4.8, 26.66], [-5.45, 5.38, 26.24], [-10.3, 3.92, 7.22], [-7.35, 3.25, 6.6], [-9.16, 2.15, 7.13], [-6.44, 4.22, 7.54], [-6.8, 5.78, 7.57], [-9.6, 6.98, 8.74], [-6.53, 7.54, 8.83], [-10.75, 1.23, 8.81], [-6.7, 3.62, 9.08], [-7.91, 1.24, 9.04], [-6.56, 2.06, 9.51], [-9.38, 6.64, 10.29], [-8.0, 7.35, 10.79], [-9.43, 5.08, 10.76], [-10.63, 7.45, 11.01], [-9.38, 0.93, 11.06], [-6.32, 1.91, 11.09], [-8.88, 2.87, 12.19], [-9.27, 4.43, 12.25], [-6.65, 7.08, 12.94], [-8.04, 5.11, 13.06], [-10.63, 4.67, 13.13], [-8.12, 0.29, 13.23], [-10.71, 0.74, 13.29], [-6.68, 2.7, 13.42], [-9.48, 0.06, 14.11], [-9.87, 7.25, 14.17], [-7.07, 6.43, 15.23], [-9.35, 5.32, 15.29], [-8.08, 3.1, 15.43], [-9.31, 0.69, 15.6], [-10.67, 3.02, 15.68], [-9.3, 2.23, 16.11], [-6.78, 6.52, 16.82], [-10.84, 5.73, 17.24], [-6.78, 8.06, 17.32], [-8.01, 5.65, 17.5], [-6.73, 3.43, 17.63], [-9.02, 2.32, 17.69], [-6.22, 1.5, 18.75], [-6.61, 8.68, 18.82], [-9.41, 6.04, 19.5], [-10.8, 8.01, 19.63], [-7.96, 8.45, 19.7], [-5.46, 4.08, 19.79], [-8.05, 3.64, 19.86], [-9.44, 1.67, 19.99], [-6.81, 4.26, 20.72], [-7.2, 5.82, 20.82], [-9.87, 6.65, 21.8], [-6.69, 7.79, 21.83], [-0.04, 1.37, 21.94], [-6.66, 3.57, 22.2], [-8.1, 1.31, 22.11], [-6.72, 1.99, 22.66], [-9.65, 6.72, 23.38], [-8.24, 7.41, 23.77], [-9.99, 5.32, 24.14], [-10.82, 7.7, 23.98], [-9.56, 1.17, 24.23], [-6.55, 1.49, 24.17], [-8.88, 3.1, 25.02], [-9.46, 4.48, 25.5], [-6.88, 7.15, 25.71], [-8.41, 5.46, 26.25], [-0.01, 4.46, 26.33], [-5.37, 4.06, 39.48], [-7.18, 5.77, 39.09], [-5.37, 1.8, 38.66], [-7.18, 8.58, 38.77], [-5.37, 7.23, 38.88], [-7.18, 3.53, 38.12], [-5.37, 5.26, 37.36], [-7.18, 1.44, 37.12], [-5.37, 8.71, 36.92], [-7.18, 6.92, 36.81], [-5.37, 2.84, 36.26], [-7.18, 4.58, 36.04], [-5.37, 7.07, 35.28], [-7.18, 0.08, 35.03], [-5.37, 4.73, 34.49], [-7.18, 2.81, 34.47], [-5.37, 1.4, 34.28], [-7.18, 6.45, 33.94], [-5.37, 8.12, 33.11], [-7.19, 4.42, 32.71], [-5.37, 3.0, 32.56], [-7.19, 1.07, 32.56], [-5.35, 5.75, 32.06], [-7.19, 7.47, 31.78], [-5.37, 1.23, 31.03], [-7.2, 2.99, 30.75], [-5.36, 7.58, 30.26], [-7.17, 5.64, 30.29], [-5.35, 4.31, 29.85], [-7.19, 0.62, 29.77], [-5.37, 2.22, 28.91], [-7.17, 7.32, 28.67], [-5.41, 5.9, 28.17], [-7.18, 3.88, 28.33], [-5.43, 8.74, 27.96], [-7.18, 1.64, 27.5], [-8.99, 4.06, 39.48], [-10.8, 5.77, 39.09], [-8.99, 1.8, 38.66], [-10.79, 8.58, 38.77], [-8.99, 7.23, 38.88], [-10.8, 3.53, 38.12], [-8.99, 5.26, 37.36], [-10.8, 1.44, 37.12], [-8.99, 8.71, 36.92], [-10.8, 6.92, 36.81], [-8.99, 2.84, 36.26], [-10.8, 4.58, 36.04], [-8.99, 7.07, 35.28], [-10.8, 0.08, 35.03], [-8.99, 4.73, 34.49], [-10.8, 2.81, 34.47], [-8.99, 1.4, 34.28], [-10.8, 6.45, 33.94], [-8.99, 8.12, 33.11], [-10.8, 4.4, 32.73], [-9.0, 2.98, 32.56], [-10.8, 1.07, 32.56], [-9.03, 5.74, 32.02], [-10.8, 7.47, 31.76], [-9.01, 1.22, 31.02], [-10.77, 2.99, 30.68], [-9.0, 7.56, 30.2], [-10.8, 5.78, 30.08], [-9.02, 4.34, 29.78], [-10.79, 0.49, 29.71], [-9.01, 2.21, 28.89], [-10.78, 7.3, 28.25], [-8.9, 5.95, 28.09], [-10.84, 3.91, 28.2], [-8.91, 8.73, 27.87], [-10.79, 1.52, 27.52], [-1.75, 4.06, 39.48], [-3.56, 5.77, 39.09], [-1.76, 1.8, 38.66], [-3.56, 8.58, 38.77], [-1.75, 7.23, 38.88], [-3.56, 3.53, 38.12], [-1.76, 5.26, 37.36], [-3.57, 1.44, 37.12], [-1.76, 8.71, 36.92], [-3.57, 6.92, 36.81], [-1.76, 2.84, 36.26], [-3.57, 4.58, 36.04], [-1.76, 7.07, 35.28], [-3.57, 0.08, 35.03], [-1.76, 4.73, 34.49], [-3.57, 2.81, 34.47], [-1.76, 1.4, 34.28], [-3.57, 6.45, 33.94], [-1.76, 8.12, 33.11], [-3.55, 4.41, 32.72], [-1.75, 2.98, 32.53], [-3.56, 1.08, 32.56], [-1.74, 5.74, 32.0], [-3.55, 7.48, 31.78], [-1.73, 1.19, 31.02], [-3.56, 2.97, 30.72], [-1.76, 7.58, 30.2], [-3.57, 5.73, 30.2], [-1.73, 4.3, 29.89], [-3.57, 0.54, 29.77], [-1.73, 2.15, 28.91], [-3.63, 7.34, 28.39], [-1.83, 5.94, 28.22], [-3.49, 3.88, 28.34], [-1.79, 8.66, 27.86], [-3.57, 1.55, 27.58]], "relaxed_positions_A": [[-4.88, 3.92, 7.22], [-1.93, 3.25, 6.6], [-3.74, 2.15, 7.13], [-1.02, 4.22, 7.54], [-1.37, 5.78, 7.57], [-4.18, 6.98, 8.74], [-1.11, 7.54, 8.83], [-5.33, 1.23, 8.81], [-1.27, 3.62, 9.08], [-2.48, 1.24, 9.04], [-1.14, 2.06, 9.51], [-3.95, 6.64, 10.29], [-2.57, 7.35, 10.79], [-4.01, 5.08, 10.76], [-5.2, 7.45, 11.01], [-3.96, 0.93, 11.06], [-0.9, 1.91, 11.09], [-3.46, 2.87, 12.19], [-3.85, 4.43, 12.25], [-1.22, 7.08, 12.94], [-2.62, 5.11, 13.06], [-5.21, 4.67, 13.13], [-2.7, 0.29, 13.23], [-5.29, 0.74, 13.29], [-1.26, 2.7, 13.42], [-4.05, 0.06, 14.11], [-4.44, 7.25, 14.17], [-1.64, 6.43, 15.23], [-3.93, 5.32, 15.29], [-2.65, 3.1, 15.43], [-3.88, 0.69, 15.6], [-5.24, 3.02, 15.68], [-3.88, 2.23, 16.11], [-1.36, 6.52, 16.82], [-5.42, 5.73, 17.24], [-1.35, 8.06, 17.32], [-2.58, 5.65, 17.5], [-1.31, 3.43, 17.63], [-3.59, 2.32, 17.69], [-0.79, 1.5, 18.75], [-1.18, 8.68, 18.82], [-3.98, 6.04, 19.5], [-5.38, 8.01, 19.63], [-2.54, 8.45, 19.7], [-0.03, 4.08, 19.79], [-2.62, 3.64, 19.86], [-4.01, 1.67, 19.99], [-1.39, 4.33, 20.67], [-1.78, 5.9, 20.72], [-4.42, 6.51, 21.86], [-1.27, 7.9, 21.8], [-5.46, 1.25, 21.91], [-1.26, 3.75, 22.2], [-2.67, 1.46, 22.21], [-1.28, 2.19, 22.68], [-4.06, 6.68, 23.41], [-2.74, 7.58, 23.72], [-3.72, 5.32, 24.26], [-5.31, 7.54, 24.02], [-4.13, 1.11, 24.18], [-1.01, 2.0, 24.24], [-4.4, 3.02, 25.24], [-4.22, 4.53, 25.66], [-1.4, 6.07, 25.37], [-2.91, 4.74, 26.62], [-5.47, 5.36, 26.26], [-10.3, 3.92, 7.22], [-7.35, 3.25, 6.6], [-9.16, 2.15, 7.13], [-6.44, 4.22, 7.54], [-6.8, 5.78, 7.57], [-9.6, 6.98, 8.74], [-6.53, 7.54, 8.83], [-10.75, 1.23, 8.81], [-6.7, 3.62, 9.08], [-7.91, 1.24, 9.04], [-6.56, 2.06, 9.51], [-9.38, 6.64, 10.29], [-8.0, 7.35, 10.79], [-9.43, 5.08, 10.76], [-10.63, 7.45, 11.01], [-9.38, 0.93, 11.06], [-6.32, 1.91, 11.09], [-8.88, 2.87, 12.19], [-9.27, 4.43, 12.25], [-6.65, 7.08, 12.94], [-8.04, 5.11, 13.06], [-10.63, 4.67, 13.13], [-8.12, 0.29, 13.23], [-10.71, 0.74, 13.29], [-6.68, 2.7, 13.42], [-9.48, 0.06, 14.11], [-9.87, 7.25, 14.17], [-7.07, 6.43, 15.23], [-9.35, 5.32, 15.29], [-8.08, 3.1, 15.43], [-9.31, 0.69, 15.6], [-10.67, 3.02, 15.68], [-9.3, 2.23, 16.11], [-6.78, 6.52, 16.82], [-10.84, 5.73, 17.24], [-6.78, 8.06, 17.32], [-8.01, 5.65, 17.5], [-6.73, 3.43, 17.63], [-9.02, 2.32, 17.69], [-6.22, 1.5, 18.75], [-6.61, 8.68, 18.82], [-9.41, 6.04, 19.5], [-10.8, 8.01, 19.63], [-7.96, 8.45, 19.7], [-5.46, 4.08, 19.79], [-8.05, 3.64, 19.86], [-9.44, 1.67, 19.99], [-6.81, 4.26, 20.72], [-7.21, 5.82, 20.83], [-9.91, 6.62, 21.81], [-6.69, 7.8, 21.83], [-0.06, 1.36, 21.94], [-6.67, 3.58, 22.21], [-8.12, 1.33, 22.11], [-6.74, 2.0, 22.65], [-9.67, 6.68, 23.39], [-8.26, 7.39, 23.75], [-9.95, 5.27, 24.15], [-10.84, 7.66, 24.0], [-9.58, 1.15, 24.18], [-6.56, 1.48, 24.16], [-8.92, 3.03, 25.1], [-9.47, 4.44, 25.53], [-6.91, 7.08, 25.7], [-8.41, 5.41, 26.29], [-0.02, 4.46, 26.36], [-5.33, 4.06, 39.55], [-7.14, 5.76, 39.15], [-5.34, 1.8, 38.72], [-7.14, 8.57, 38.83], [-5.33, 7.23, 38.94], [-7.14, 3.52, 38.18], [-5.34, 5.26, 37.42], [-7.14, 1.43, 37.18], [-5.34, 8.71, 36.99], [-7.15, 6.91, 36.87], [-5.34, 2.83, 36.32], [-7.14, 4.58, 36.1], [-5.34, 7.06, 35.34], [-7.15, 0.07, 35.09], [-5.34, 4.73, 34.55], [-7.14, 2.81, 34.53], [-5.34, 1.39, 34.34], [-7.14, 6.45, 34.0], [-5.34, 8.11, 33.17], [-7.15, 4.42, 32.81], [-5.33, 3.0, 32.63], [-7.15, 1.04, 32.62], [-5.31, 5.69, 32.06], [-7.15, 7.45, 31.86], [-5.33, 1.27, 31.11], [-7.16, 3.05, 30.84], [-5.34, 7.65, 30.33], [-7.14, 5.69, 30.28], [-5.31, 4.34, 29.9], [-7.14, 0.66, 29.84], [-5.33, 2.24, 28.98], [-7.12, 7.37, 28.7], [-5.38, 5.9, 28.18], [-7.14, 3.9, 28.39], [-5.4, 8.78, 27.98], [-7.14, 1.7, 27.56], [-8.95, 4.06, 39.55], [-10.76, 5.76, 39.15], [-8.95, 1.8, 38.72], [-10.76, 8.57, 38.83], [-8.95, 7.23, 38.94], [-10.76, 3.52, 38.18], [-8.95, 5.26, 37.42], [-10.76, 1.43, 37.18], [-8.95, 8.71, 36.99], [-10.76, 6.91, 36.87], [-8.95, 2.83, 36.32], [-10.76, 4.58, 36.1], [-8.95, 7.06, 35.34], [-10.76, 0.07, 35.09], [-8.95, 4.73, 34.55], [-10.76, 2.81, 34.53], [-8.95, 1.39, 34.34], [-10.76, 6.45, 34.0], [-8.95, 8.11, 33.17], [-10.77, 4.4, 32.82], [-8.96, 2.98, 32.63], [-10.76, 1.03, 32.61], [-8.99, 5.68, 32.02], [-10.76, 7.43, 31.83], [-8.97, 1.25, 31.09], [-10.75, 3.05, 30.77], [-8.94, 7.65, 30.29], [-10.74, 5.85, 30.08], [-8.98, 4.36, 29.82], [-10.75, 0.53, 29.79], [-8.96, 2.22, 28.98], [-10.7, 7.37, 28.25], [-8.85, 5.97, 28.13], [-10.78, 3.9, 28.23], [-8.85, 8.76, 27.92], [-10.74, 1.55, 27.6], [-1.72, 4.06, 39.55], [-3.53, 5.76, 39.15], [-1.72, 1.8, 38.72], [-3.52, 8.57, 38.83], [-1.72, 7.23, 38.94], [-3.53, 3.52, 38.18], [-1.72, 5.26, 37.42], [-3.53, 1.43, 37.18], [-1.72, 8.71, 36.99], [-3.53, 6.91, 36.87], [-1.72, 2.83, 36.32], [-3.53, 4.58, 36.1], [-1.72, 7.06, 35.34], [-3.53, 0.07, 35.09], [-1.72, 4.73, 34.55], [-3.53, 2.81, 34.53], [-1.72, 1.39, 34.34], [-3.53, 6.45, 34.0], [-1.72, 8.11, 33.17], [-3.51, 4.41, 32.82], [-1.71, 2.98, 32.62], [-3.53, 1.04, 32.61], [-1.7, 5.67, 31.98], [-3.52, 7.44, 31.84], [-1.71, 1.23, 31.09], [-3.5, 3.05, 30.79], [-1.73, 7.67, 30.3], [-3.53, 5.81, 30.16], [-1.69, 4.35, 29.86], [-3.54, 0.57, 29.82], [-1.69, 2.18, 28.99], [-3.61, 7.38, 28.37], [-1.74, 6.08, 28.31], [-3.47, 3.91, 28.33], [-1.74, 8.7, 27.94], [-3.53, 1.6, 27.63]], "largest_force_eV_per_A": 0.061}, "notes_on_the_results": {"warnings": ["The joined cell has rearranged, moving an atom of La in La₂Si₂O₇ by 1.2 Å, and another search could end elsewhere.", "Alone, the slab of La₂Si₂O₇ has rearranged, moving an atom of La by 2.6 Å. Its bare levels are that slab's, and the work is measured against it."]}, "run_times": ["structure search with the learned potential PET-MAD and D3 (240 atoms): 1,291 s on 16 vCPUs (AMD EPYC).", "r²SCAN+rVV10 potentials and edges of a bulk crystal in our DFT code (44 atoms): 11 s on 16 vCPUs (AMD EPYC).", "HSE06 band edges of a bulk crystal in our DFT code (44 atoms): 19 s on 60 vCPUs (AMD EPYC).", "r²SCAN+rVV10 relaxation of a slab in our DFT code, 7 runs (108 to 240 atoms): 111 to 1,181 s each on 16 vCPUs (AMD EPYC, Intel Xeon).", "r²SCAN+rVV10 single point of a slab in our DFT code, 3 runs (240 atoms): 365 to 583 s each on 60 vCPUs (Intel Xeon).", "r²SCAN+rVV10 single point of a slab in our DFT code, 4 runs (108 to 132 atoms): 196 to 427 s each on 16 vCPUs (Intel Xeon)."]}